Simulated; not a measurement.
{"formula": "V5Ga4", "space_group": "P6_3/mcm", "property": "magnetocrystalline anisotropy and orbital moments", "method": {"name": "r²SCAN with spin–orbit coupling, by second variation with a local stand-in for r²SCAN's exchange–correlation kernel in the spins' response", "program": "dft", "known_error": "On 20 ferromagnetic metals in our tests, given their measured structures and orders, it had the measured easy direction for 15 and the anisotropy constant within a factor of two for 10, but another order can reverse its sign."}, "notes": ["In the calculated order, spins are opposed in all of the V1–V1 pairs at 2.58 Å and in half of the V1–V2 pairs at 3.03 Å. An element's sites are numbered as they come in the structure. The real crystal's pattern can be another.", "Orbital moments are means over a site's atoms, within atomic spheres, in second variation, and positive where parallel to the atom's spin.", "The finest k-mesh has 1,400 points, with 145 empty bands and a smearing of 0.1 eV.", "The anisotropy is for 0 K, and includes the dipolar energy. We haven't tested the orbital moments against measurements.", "The remaining notes are on the crystal's structure and ground state.", "r²SCAN can give a metal moments that are too large, or that the real one lacks, and can choose the wrong order."], "caution": "Some of these results are doubtful; see the notes after them.", "values": {"anisotropy_constant_MJ_per_m3": -0.18, "anisotropy_energy_meV_per_magnetic_atom": -0.029, "easy_plane_at_right_angles_to": "c", "direction_is_clear_of_the_k_point_error": true, "orbital_moments_μB": {"spins along c": {"V1": -0.022, "V2": -0.023}, "spins along a": {"V1": -0.02, "V2": -0.022}}}, "structure": {"cell": {"a": 7.592, "c": 5.16}, "sites": [["V", "4d", "1/3", "2/3", 0], ["V", "6g", 0.2838, 0, 0.25], ["Ga", "2b", 0, 0, 0], ["Ga", "6g", 0.6153, 0, 0.25]], "relaxed_in": "r²SCAN", "starting_structure": "a guess, made by putting other elements into another crystal's structure, and relaxing or resizing it with learned potentials"}, "ground_state": {"method": "r²SCAN", "program": "dft", "energy_above_hull_meV_per_atom": 43, "magnetic_order": "antiferromagnetic"}, "notes_on_the_results": {"notes": ["Spin–orbit coupling is added to the collinear state by second variation. In r²SCAN the spin moments within atomic spheres are V1 ±1.36, V2 ±1.36 μB.", "The spins lie in the plane at right angles to c. Along c they cost 0.0292 meV per magnetic atom more, so K = −0.181 MJ/m³, to within about 0.008 from the k-points and their smearing.", "In meV per magnetic atom, the energy along a less that along c is made of −0.0161 from spin–orbit coupling in second variation and −0.0131 from the dipolar fields of every atom's moment (without a sample's shape). Half the change in each element's spin–orbit energy is V −0.0265, Ga +0.0100. That splits what two elements cause together equally between them, and would add up to the first part if second order were exact.", "The DFT code's own check of how the spins respond is poor here, so second variation may be far off a self-consistent result.", "The remaining notes are on the crystal's structure and ground state.", "In its magnetic order, a distortion shifts atoms by up to 0.05 Å, which is averaged out in the structure that is given."]}, "run_times": {"this_property": ["r²SCAN single point with force-theorem magnetic anisotropy, 2 runs (18 atoms, 175 k-points, spin-polarised): 2.1 min and 11 min (1,400-point k-mesh for the non-self-consistent bands) on 16 vCPUs (Intel Xeon).", "pymatgen, Ewald sums of magnetic dipoles: 1 s on 4 vCPUs (AMD EPYC).", "Together these used 3.4 vCPU-hours."]}}